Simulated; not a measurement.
{"formula": "Pt2InGa", "space_group": "P2_1/m", "property": "orbital make-up of the electronic states", "method": {"name": "r²SCAN, with Löwdin's projections of the states", "program": "our DFT code", "known_error": "In our tests on 61 crystals, our DFT code and VASP agreed within 0.05 eV on a centre and 1 point on a share nine times in ten, but another choice of orbitals often changes a share by 10 to 60% of itself, and typically moves a centre by 0.1 eV, or by 0.3 for an early metal's d and 0.7 for a metal's p."}, "notes": ["Our DFT code projects the states on free atoms' orbitals, made orthogonal by Löwdin's method, and our own script averages over energy, so counts and shares are approximate.", "A shell's centre is the mean energy of the middle 80% of its filled states, over all its element's atoms, and its marks are the means around their 10% and 90% points. Its count includes its share of the bonds, so a formally empty shell has one too.", "Energies are from the Fermi level, and states are counted down to −12 eV, or −17 for In 5s, In 5p, Ga 4s and Ga 4p. A shell may have gaps between its marks, so its centre is a mean and needn't be a level. Weight in a distant band can pull a mark far out, and the centre too.", "Densities of states are of both spins, and are converged to about 5%, except beside narrow peaks and in dips. Those at the Fermi level are averaged over about 0.1 eV, so beside a steep edge they take in its tail.", "The rest of the states lies in shells that aren't named, such as most elements' outer s, or in no orbital, as between the atoms. Most metals' empty p shells aren't projected on, so their neighbours' counts and shares take in part of that weight.", "These states are calculated without spin–orbit coupling, which would split In 5p and Pt 5d."], "caution": "The crystal's structure or ground state is in some doubt; see the notes after the results.", "structure": {"cell": {"a": 3.912, "b": 5.564, "c": 6.736, "beta": 93.26}, "sites": [["Pt", "4f", 0.2175, 0.0013, 0.2173], ["In", "2e", 0.7372, 0.25, 0.4273], ["Ga", "2e", 0.2967, 0.25, 0.9043]], "relaxed_in": "r²SCAN", "starting_structure": "a guess, made by putting other elements into another crystal's structure, and relaxing or resizing it with learned potentials"}, "values": {"filled_shells": {"Pt 5d": {"electrons_per_atom": 9.0, "centre_eV": -3.5, "lower_mark_eV": -5.5, "upper_mark_eV": -2.0}, "In 5s": {"electrons_per_atom": 1.2, "centre_eV": -5.75, "lower_mark_eV": -8.4, "upper_mark_eV": -1.4}, "In 5p": {"electrons_per_atom": 1.8, "centre_eV": -3.8, "lower_mark_eV": -7.8, "upper_mark_eV": -0.7}, "Ga 4s": {"electrons_per_atom": 1.2, "centre_eV": -6.83, "lower_mark_eV": -9.3, "upper_mark_eV": -1.5}, "Ga 4p": {"electrons_per_atom": 2.0, "centre_eV": -4.14, "lower_mark_eV": -7.6, "upper_mark_eV": -0.8}}, "states_at_the_fermi_level_per_eV_per_atom": 0.24, "mean_states_per_eV_per_atom_in_ranges_from_the_fermi_level": {"−1.5 to 0 eV": 0.3, "−0.3 to 0 eV": 0.28, "0 to 0.3 eV": 0.25, "0 to 1.5 eV": 0.33}, "shares_at_the_fermi_level_percent": {"Pt 5d": 28, "Ga 4p": 24, "In 5p": 23, "Ga 4s": 8, "In 5s": 7, "the rest": 9}, "states_at_the_fermi_level_per_eV_per_atom_of_its_element": {"Pt 5d": 0.14, "In 5s": 0.072, "In 5p": 0.23, "Ga 4s": 0.078, "Ga 4p": 0.23}}, "ground_state": {"method": "r²SCAN", "program": "our DFT code", "energy_above_hull_meV_per_atom": 0, "magnetic_order": "none"}, "notes_on_the_results": {"notes": ["Within 1.5 eV of the Fermi level the density of states, per eV and atom and averaged over about 0.1 eV, is highest (0.49) at the upper end of that range. Within 1.5 eV of the Fermi level it is lowest (0.24) at +0.10 eV.", "The remaining notes are on the crystal's structure and ground state.", "Learned potentials relaxed some other structures of this formula and put them higher, and DFT didn't calculate them, so one may still be lower."]}, "run_times": {"this_property": ["Our DFT code, r²SCAN single point with density of states (8 atoms, 378 k-points, 2,040-point k-mesh for the density of states): 39 s on 16 vCPUs (AMD EPYC)."]}}